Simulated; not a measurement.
{"material": "Pm-3m HoTl(110) on Pm-3m Ca₃PN(110)", "family": "metals on semiconductors and insulators", "design": {"substrate": "Ca3PN", "film": "HoTl", "fit": 1}, "method": "One abrupt interface between two stoichiometric slabs in vacuum, at 0 K, with the film strained to the substrate. Indices are on the axes of each space group's standard setting. Each crystal was relaxed beforehand in r²SCAN+rVV10 in VASP. The learned potential PET-MAD ranked its faces and endings, and with D3 chose the arrangement, and but for magnetic metals and some other magnets set the film's thinning and inner displacements and each slab's far face, which DFT holds as they are. r²SCAN+rVV10 in our DFT code (PAW, 480 eV, dipole correction) relaxed up to 6 Å on each side of the interface, and the same atoms of each slab alone, for up to three pairs of endings. The values are those of the pair with the highest work of separation less the cost of its two cuts, which is the potential's less what the bare slabs gain in DFT. Band edges are those of the unstrained bulk crystals in HSE06, plus any spin–orbit shift from r²SCAN in VASP, lined up by the atoms' potentials in each slab's middle, and followed to the interface along any field there.", "check_against_measurements": {"summary": "The barriers were compared with published measurements on 249 pairs, whatever face was measured and with a pair's two barriers related by its measured gap, and were 0.45 eV off for electrons and 0.53 for holes (root mean square), with the largest misses on wide gaps. Their differences between two substrates under one metal beat predicting none, though for electrons only narrowly without the gaps of over 5 eV, but those between two metals on one substrate didn't: they were 0.44 eV off against 0.38, though 70% of those measured at 0.2 eV or more had the right sign. The works were compared with those of 62 pairs, mostly from liquid drops on ceramics or glass and then raised by 28% (the median by which the solid metals' calculated surface energies exceed their liquids' measured surface tensions), and were 0.76 J/m² too high on average, most of all on nitrides, SiC and diamond, and their differences were worse than predicting none (1.04 against 0.54 J/m²). The dipole is unchecked. Where two metals' barriers were calculated to differ by 0.65 eV or more, the measured difference was typically a third of that, so a ranking of metals is the calculation's, and may not hold in real contacts. The 25 electron barriers that were calculated at 0.6 eV or less, with 1.5 eV or more for holes, were 0.5 eV too low on average. About a fifth of the library was added after this comparison: most of its magnets, ordered alloys and semimetals, every crystal of over 24 atoms, and those with Pr, Nd or a noble gas. Eleven electron barriers with those metals, seven of them Cr's, were then 0.77 eV off, or 0.43 without Cr on BN, which was 2.2 eV too low. Three more were stopped unfinished.", "properties": {"electron barrier": {"bar": "missed, with an error in a change of substrate of 0.63 eV, against a bar of 0.40 and 1.31 for predicting no change", "least_change_taken_as_resolved": "0.65 eV"}, "hole barrier": {"bar": "missed, with an error in a change of substrate of 0.80 eV, against a bar of 0.40 and 1.71 for predicting no change", "least_change_taken_as_resolved": "0.8 eV"}}, "failed": {"a barrier's change between two metals on one substrate": "an error of 0.44 eV, against a bar of 0.40 and 0.38 for predicting no change", "work of separation": "an error in a change of 1.04 J/m², against a bar of 0.45 and 0.54 for predicting no change"}}, "known_limit": "Against measurements of liquid metals on crystals with a gap, this method's works of separation did worse than predicting no change. They are those of ideal, clean faces, and can be many times the measured ones, above all on diamond, SiC and nitrides. Where our DFT code holds a lanthanide's 4f shell in the core, it uses pslibrary's PAW files with an added f projector. That projector was set by agreement with VASP, so a repeat in VASP isn't wholly independent.", "warnings": ["The 4f electrons of Ho are held in the core, as for a trivalent atom, by pslibrary's PAW files with an added f projector that was set by agreement with VASP.", "Nothing tests how far the two crystals would react in time, or whether this interface could be grown. Other faces, endings or oxygen contents can give very different values."], "caution": "Some of these results are doubtful; see the notes after them.", "substrate": {"formula": "Ca3PN", "space_group": "Pm-3m", "lattice_lengths_A": [4.697, 4.697, 4.697], "face": "(110)", "cells_in_the_ending": 1, "outer_planes_before_relaxing": "Ca, CaPN at 1.7 Å (the cut goes through a plane of Ca₂, and leaves it partly filled, with Ca)", "on_the_relaxed_bare_face": "each element's outermost atom lies at a depth of 0.0 Å for Ca, 1.0 Å for N and 1.3 Å for P", "hse06_gap_eV": 1.62, "r2scan_rvv10_gap_without_spin_orbit_coupling_eV": 1.11, "spin_orbit_coupling_included": false, "bare_ionisation_energy_eV": 2.19, "bare_electron_affinity_eV": 0.57}, "film": {"formula": "HoTl", "space_group": "Pm-3m", "lattice_lengths_A": [3.731, 3.731, 3.731], "face": "(110)", "cells_in_the_ending": 1, "outer_planes_before_relaxing": "HoTl, HoTl at 2.6 Å", "on_the_relaxed_bare_face": "each element's outermost atom lies at a depth of 0.0 Å for Tl and 0.1 Å for Ho", "note": "The lattice lengths are the unstrained crystal's, and the bare levels the strained film's.", "bare_work_function_eV": 3.81}, "fit": "3 cells of HoTl(110) on 2 of Ca₃PN(110), with [1-11] along [1-10], in 62.4 Å² and 100 atoms; the film is strained by +2.8% and +2.8% in the plane and −2.8% along its normal", "values": {"electron_barrier_eV": 0.9, "hole_barrier_eV": 0.72, "work_of_separation_J_per_m2": 1.24, "shortest_distance_across_A": 2.16, "interface_dipole_eV": 2.34}, "standard_errors": {}, "definitions": {"electron_barrier_eV": "The substrate's conduction edge less the Fermi level.", "hole_barrier_eV": "The Fermi level less the substrate's valence edge.", "work_of_separation_J_per_m2": "The energy to part the interface into two relaxed slabs, with the film still strained.", "shortest_distance_across_A": "The shortest distance between an atom of the substrate and one of the film.", "interface_dipole_eV": "How far joining raises the film's levels against the substrate's, from where a common vacuum level puts them."}, "search": ["the learned potential PET-MAD, with D3's dispersion, relaxed 32 placings, and has a work of separation of 1.29 J/m² for this one", "Ca₃PN ends, before relaxing and in one cell of its face, in Ca, CaPN at 1.7 Å (the cut goes through a plane of Ca₂, and leaves it partly filled, with Ca)", "HoTl ends, before relaxing and in one cell of its face, in HoTl, HoTl at 2.6 Å", "the potential has no spin, and was given Y in place of Ho"], "other_endings": [], "bonding": "shortest distance across 2.16 Å (Ho–N, the film's atom first); contacts within 1.17 times their covalent radii and 0.7 Å of both atoms' shortest: Ho–N 1.6 per nm² at 2.16 Å, Ho–P 1.6 per nm² at 2.83 Å, Tl–Ca 9.6 per nm² at 3.00–3.74 Å, Ho–Ca 3.2 per nm² at 3.30–3.86 Å", "structure": {"cell_A": [[0.0, 6.643, 0.0], [-9.395, 0.0, 0.0], [0.0, 0.0, 50.4]], "symbols": "Ca Ca P N Ca Ca Ca P N Ca Ca Ca P N Ca Ca Ca P N Ca Ca Ca P N Ca Ca Ca P N Ca Ca Ca P N Ca Ca Ca P N Ca Ca Ca P N Ca Ca Ca P N Ca Ca Ca P N Ca Ca Ca P N Ca Ca Ca P N Ca Ca Ca P N Ca Ho Tl Ho Tl Ho Tl Ho Tl Ho Tl Ho Tl Ho Tl Ho Tl Ho Tl Ho Tl Ho Tl Ho Tl Ho Tl Ho Tl Ho Tl", "substrate_atoms": 70, "positions_from_the_learned_potential_A": [[-2.35, 5.43, 7.68], [-4.7, 3.08, 8.72], [-4.7, 6.52, 9.03], [-2.35, 3.47, 8.74], [-2.35, 1.42, 10.21], [-2.35, 4.7, 10.71], [-4.7, 0.04, 12.11], [-4.7, 3.27, 12.17], [-2.35, 6.62, 12.1], [-2.35, 4.98, 13.75], [-2.35, 1.66, 13.75], [-4.7, 3.32, 15.42], [-4.7, 0.0, 15.42], [-2.35, 3.32, 15.42], [-2.35, 1.66, 17.08], [-2.35, 4.98, 17.08], [-4.7, 0.0, 18.74], [-4.7, 3.32, 18.74], [-2.35, 0.0, 18.74], [-2.35, 4.98, 20.4], [-2.35, 1.66, 20.4], [-4.7, 3.32, 22.06], [-4.7, 0.0, 22.06], [-2.35, 3.32, 22.06], [-2.35, 1.66, 23.72], [-2.35, 4.98, 23.72], [-4.7, 6.49, 25.44], [-4.63, 3.3, 25.42], [-2.36, 6.6, 25.44], [-2.09, 4.74, 26.82], [-2.49, 1.49, 27.23], [-4.8, 3.47, 28.68], [-4.67, 6.62, 28.75], [-2.31, 3.37, 28.98], [-2.03, 5.67, 29.8], [-7.05, 5.43, 7.68], [-0.0, 3.08, 8.72], [-0.01, 6.52, 9.03], [-7.05, 3.47, 8.74], [-7.05, 1.42, 10.21], [-7.05, 4.7, 10.71], [-0.0, 0.04, 12.11], [-0.01, 3.27, 12.17], [-7.05, 6.62, 12.1], [-7.05, 4.98, 13.75], [-7.05, 1.66, 13.75], [0.0, 3.32, 15.42], [0.0, 0.0, 15.42], [-7.05, 3.32, 15.42], [-7.05, 1.66, 17.08], [-7.05, 4.98, 17.08], [0.0, 0.0, 18.74], [0.0, 3.32, 18.74], [-7.05, 0.0, 18.74], [-7.05, 4.98, 20.4], [-7.05, 1.66, 20.4], [0.0, 3.32, 22.06], [0.0, 0.0, 22.06], [-7.05, 3.32, 22.06], [-7.05, 1.66, 23.72], [-7.05, 4.98, 23.72], [-9.39, 0.24, 25.31], [-0.09, 3.28, 25.18], [-7.03, 6.62, 25.37], [-7.38, 4.66, 26.7], [-6.88, 1.36, 27.33], [-9.3, 2.8, 28.9], [-9.34, 6.58, 28.23], [-7.13, 3.39, 28.52], [-7.32, 5.16, 29.88], [-5.35, 5.98, 42.58], [-5.35, 2.66, 42.72], [-3.78, 1.55, 39.99], [-6.91, 0.45, 39.98], [-5.34, 5.98, 37.39], [-5.34, 2.66, 37.39], [-3.8, 1.7, 34.77], [-6.76, 0.55, 34.74], [-5.02, 0.12, 31.61], [-5.39, 3.37, 31.98], [-8.48, 1.56, 42.58], [-8.48, 4.87, 42.72], [-6.91, 3.77, 39.99], [-0.64, 2.67, 39.98], [-8.48, 1.55, 37.39], [-8.48, 4.87, 37.39], [-6.95, 4.01, 34.56], [-0.7, 2.71, 34.75], [-8.58, 1.24, 32.37], [-9.25, 4.44, 32.21], [-2.22, 3.77, 42.58], [-2.21, 0.44, 42.72], [-0.65, 5.98, 39.99], [-3.78, 4.88, 39.98], [-2.21, 3.76, 37.39], [-2.21, 0.44, 37.39], [-0.6, 5.95, 35.0], [-3.77, 4.91, 34.53], [-2.48, 2.78, 31.08], [-2.16, 0.12, 32.58]], "relaxed_positions_A": [[-2.35, 5.43, 7.68], [-4.7, 3.08, 8.72], [-4.7, 6.52, 9.03], [-2.35, 3.47, 8.74], [-2.35, 1.42, 10.21], [-2.35, 4.7, 10.71], [-4.7, 0.04, 12.11], [-4.7, 3.27, 12.17], [-2.35, 6.62, 12.1], [-2.35, 4.98, 13.75], [-2.35, 1.66, 13.75], [-4.7, 3.32, 15.42], [-4.7, 0.0, 15.42], [-2.35, 3.32, 15.42], [-2.35, 1.66, 17.08], [-2.35, 4.98, 17.08], [-4.7, 0.0, 18.74], [-4.7, 3.32, 18.74], [-2.35, 0.0, 18.74], [-2.35, 4.98, 20.4], [-2.35, 1.66, 20.4], [-4.7, 3.32, 22.06], [-4.7, 0.0, 22.06], [-2.35, 3.32, 22.06], [-2.35, 1.66, 23.72], [-2.35, 4.98, 23.72], [-4.71, 6.5, 25.44], [-4.63, 3.28, 25.45], [-2.36, 6.6, 25.45], [-2.11, 4.74, 26.84], [-2.48, 1.48, 27.23], [-4.82, 3.43, 28.75], [-4.67, 6.6, 28.78], [-2.31, 3.41, 29.09], [-2.01, 5.72, 29.8], [-7.05, 5.43, 7.68], [-0.0, 3.08, 8.72], [-0.01, 6.52, 9.03], [-7.05, 3.47, 8.74], [-7.05, 1.42, 10.21], [-7.05, 4.7, 10.71], [-0.0, 0.04, 12.11], [-0.01, 3.27, 12.17], [-7.05, 6.62, 12.1], [-7.05, 4.98, 13.75], [-7.05, 1.66, 13.75], [0.0, 3.32, 15.42], [0.0, 0.0, 15.42], [-7.05, 3.32, 15.42], [-7.05, 1.66, 17.08], [-7.05, 4.98, 17.08], [0.0, 0.0, 18.74], [0.0, 3.32, 18.74], [-7.05, 0.0, 18.74], [-7.05, 4.98, 20.4], [-7.05, 1.66, 20.4], [0.0, 3.32, 22.06], [0.0, 0.0, 22.06], [-7.05, 3.32, 22.06], [-7.05, 1.66, 23.72], [-7.05, 4.98, 23.72], [-9.39, 0.22, 25.33], [-0.09, 3.27, 25.2], [-7.04, 6.61, 25.38], [-7.39, 4.66, 26.73], [-6.9, 1.37, 27.32], [-9.32, 2.79, 28.95], [-9.34, 6.59, 28.24], [-7.14, 3.4, 28.57], [-7.33, 5.2, 29.89], [-5.35, 5.98, 42.57], [-5.35, 2.65, 42.7], [-3.78, 1.55, 39.98], [-6.91, 0.45, 39.97], [-5.34, 5.97, 37.38], [-5.34, 2.65, 37.38], [-3.83, 1.68, 34.78], [-6.75, 0.53, 34.81], [-4.95, 0.1, 31.59], [-5.44, 3.23, 32.03], [-8.48, 1.55, 42.57], [-8.48, 4.87, 42.7], [-6.91, 3.76, 39.98], [-0.64, 2.66, 39.97], [-8.48, 1.54, 37.38], [-8.48, 4.87, 37.38], [-6.95, 4.01, 34.61], [-0.68, 2.68, 34.8], [-8.42, 1.35, 32.42], [-9.19, 4.49, 32.27], [-2.22, 3.77, 42.57], [-2.21, 0.44, 42.7], [-0.65, 5.98, 39.98], [-3.78, 4.88, 39.97], [-2.21, 3.76, 37.38], [-2.21, 0.44, 37.38], [-0.64, 5.92, 34.97], [-3.82, 4.93, 34.54], [-2.48, 2.92, 31.19], [-2.09, 0.23, 32.57]], "largest_force_eV_per_A": 0.021}, "notes_on_the_results": {"warnings": ["Alone, the slab of Ca₃PN has states deep in its gap, as a face that isn't fully reconstructed does. Its bare levels, the dipole and the work may therefore be far from a real surface's, and so may the line-up where the crystals hardly bond.", "The joined cell has rearranged, moving an atom of Ho in HoTl by 1.4 Å, and another search could end elsewhere."]}, "run_times": ["structure search with the learned potential PET-MAD and D3 (100 atoms): 113 s on 16 vCPUs (Intel Xeon).", "r²SCAN+rVV10 potentials and edges of a bulk crystal in our DFT code (5 atoms): 4 s on 16 vCPUs (AMD EPYC).", "HSE06 band edges of a bulk crystal in our DFT code (5 atoms): 7 s on 16 vCPUs (AMD EPYC).", "r²SCAN+rVV10 relaxation of a slab in our DFT code, 3 runs (30 to 100 atoms): 56 to 516 s each on 16 vCPUs (AMD EPYC).", "r²SCAN+rVV10 single point of a slab in our DFT code, 3 runs (30 to 100 atoms): 44 to 534 s each on 16 vCPUs (AMD EPYC)."]}